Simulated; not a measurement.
{"formula": "Rb2Ni3S4", "space_group": "P6_3/mmc", "property": "Bader charges", "method": {"name": "r²SCAN, with Bader's analysis of the density", "program": "our DFT code", "known_error": "In our tests on over 100 crystals, our DFT code's and VASP's mean charges of an element differed by 0.01 e in the median, and by about 0.3 e at most, in perchlorates, where our DFT code's match a calculation with all the electrons."}, "notes": ["Sites are numbered by element in the order of the structure's list, and are given only where an element's atoms differ by 0.05 e or more.", "A Bader charge is not an oxidation state: in a salt it's usually smaller, and in an alloy it also counts how the atoms share the space.", "Our own script averages the atoms' charges, and gives any maximum of the density on a bond between two like atoms of a non-metal or metalloid to those atoms."], "values": {"mean_charges_e": {"Rb": 0.82, "Ni": 0.48, "S": -0.77}, "charges_of_unlike_sites_e": {"S1": -0.74, "S2": -0.81}, "mean_basin_volumes_Å3": {"Rb": 29.0, "Ni": 13.7, "S": 27.4}}, "structure": {"cell": {"a": 5.794, "c": 14.404}, "sites": [["Rb", "4f", "1/3", "2/3", 0.0943], ["Ni", "6h", 0.8336, 0.6672, 0.25], ["S", "4e", 0, 0, 0.151], ["S", "4f", "1/3", "2/3", 0.65]], "relaxed_in": "r²SCAN", "starting_structure": "a guess, made by putting other elements into another crystal's structure, and relaxing or resizing it with learned potentials"}, "ground_state": {"method": "r²SCAN", "program": "our DFT code", "energy_above_hull_meV_per_atom": 0, "magnetic_order": "none"}, "notes_on_the_results": {"notes": ["The remaining notes are on the crystal's structure and ground state.", "At its size, the gap in r²SCAN is typically 20 to 40% too narrow, by our tests, and can be under half the real one."]}, "run_times": {"this_property": ["Our DFT code, r²SCAN single point with Bader charges (18 atoms, 147 k-points): 53 s on 4 vCPUs (Intel Xeon)."]}}